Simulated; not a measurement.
{"formula": "Cu11Ga9", "space_group": "P2/m", "property": "orbital make-up of the electronic states", "method": {"name": "r²SCAN, with Löwdin's projections of the states", "program": "our DFT code", "known_error": "In our tests on 61 crystals, our DFT code and VASP agreed within 0.05 eV on a centre and 1 point on a share nine times in ten, but another choice of orbitals often changes a share by 10 to 60% of itself, and typically moves a centre by 0.1 eV, or by 0.3 for an early metal's d and 0.7 for a metal's p."}, "notes": ["Our DFT code projects the states on free atoms' orbitals, made orthogonal by Löwdin's method, and our own script averages over energy, so counts and shares are approximate.", "A shell's centre is the mean energy of the middle 80% of its filled states, over all its element's atoms, and its marks are the means around their 10% and 90% points. Its count includes its share of the bonds, so a formally empty shell has one too.", "Energies are from the Fermi level, and states are counted down to −12 eV, or −17 for Ga 4s and Ga 4p. A shell may have gaps between its marks, so its centre is a mean and needn't be a level. Weight in a distant band can pull a mark far out, and the centre too.", "Densities of states are of both spins, and are converged to about 5%, except beside narrow peaks and in dips. Those at the Fermi level are averaged over about 0.1 eV, so beside a steep edge they take in its tail.", "The rest of the states lies in shells that aren't named, such as most elements' outer s, or in no orbital, as between the atoms. Most metals' empty p shells aren't projected on, so their neighbours' counts and shares take in part of that weight."], "structure": {"cell": {"a": 6.878, "b": 4.043, "c": 9.837, "beta": 90.45}, "sites": [["Cu", "1a", 0, 0, 0], ["Cu", "1c", 0, 0, 0.5], ["Cu", "1e", 0.5, 0.5, 0], ["Cu", "2m", 0.024, 0, 0.7552], ["Cu", "2m", 0.3404, 0, 0.6082], ["Cu", "2n", 0.1611, 0.5, 0.8889], ["Cu", "2n", 0.4848, 0.5, 0.7461], ["Ga", "1h", 0.5, 0.5, 0.5], ["Ga", "2m", 0.3034, 0, 0.3375], ["Ga", "2m", 0.3651, 0, 0.8846], ["Ga", "2n", 0.1225, 0.5, 0.6195], ["Ga", "2n", 0.1888, 0.5, 0.1482]], "relaxed_in": "r²SCAN", "starting_structure": "a guess, made by putting other elements into another crystal's structure, and relaxing or resizing it with learned potentials"}, "values": {"filled_shells": {"Cu 3d": {"electrons_per_atom": 9.7, "centre_eV": -3.77, "lower_mark_eV": -5.0, "upper_mark_eV": -2.6}, "Ga 4s": {"electrons_per_atom": 1.2, "centre_eV": -6.81, "lower_mark_eV": -10.1, "upper_mark_eV": -1.7}, "Ga 4p": {"electrons_per_atom": 2.4, "centre_eV": -4.01, "lower_mark_eV": -8.6, "upper_mark_eV": -0.8}}, "states_at_the_fermi_level_per_eV_per_atom": 0.21, "mean_states_per_eV_per_atom_in_ranges_from_the_fermi_level": {"−1.5 to 0 eV": 0.3, "−0.3 to 0 eV": 0.22, "0 to 0.3 eV": 0.22, "0 to 1.5 eV": 0.24}, "shares_at_the_fermi_level_percent": {"Ga 4p": 54, "Cu 3d": 19, "Ga 4s": 13, "the rest": 13}, "states_at_the_fermi_level_per_eV_per_atom_of_its_element": {"Cu 3d": 0.073, "Ga 4s": 0.062, "Ga 4p": 0.25}}, "ground_state": {"method": "r²SCAN", "program": "our DFT code", "energy_above_hull_meV_per_atom": 4, "magnetic_order": "none"}, "notes_on_the_results": {"notes": ["Within 1.5 eV of the Fermi level the density of states, per eV and atom and averaged over about 0.1 eV, is highest (0.39) at the lower end of that range. Within 1.5 eV of the Fermi level it is lowest (0.21) at the Fermi level."]}, "run_times": {"this_property": ["Our DFT code, r²SCAN single point with density of states (20 atoms, 180 k-points, 1,120-point k-mesh for the density of states): 4.2 min on 16 vCPUs (Intel Xeon)."]}}